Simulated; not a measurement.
{"formula": "BaYInO4", "space_group": "P2_1/c", "property": "lattice thermal conductivity", "of": {"temperature_K": 300}, "method": {"name": "the phonons' Boltzmann equation with three-phonon, four-phonon and isotope scattering, and wave-like tunnelling between branches, on forces from r²SCAN", "program": "The DFT code, phono3py 4.13 and FourPhonon 1.3, with our own scripts for the force constants", "known_error": "In our test of r²SCAN near 300 K on 44 crystals that are bonded in three dimensions, it lay typically 13% above single crystals' measured values and 50% above polycrystals', and one in ten was off by a factor of 2."}, "notes": ["The crystal is taken as perfectly ordered, and any mixing of its elements on one kind of site, as in a solid solution, would usually lower the conductivity, and greatly if their masses differ widely.", "The conductivity is a mean over directions, for the perfect lattice as it is at 0 K, whether or not that survives to this temperature.", "The force constants were fitted to the forces in 70 randomly displaced supercells, with Born charges found by perturbation theory with r²SCAN.", "The strongest bonds set the cubic forces' share, which says little of a loosely held atom.", "The carriers' medians are weighted by the heat that each mode carries, and that of the free path needn't be the product of the other two. These medians follow whichever modes still carry the heat, so more scattering can raise them.", "Branches are counted from the lowest at each wavevector.", "The phonons' mesh has 225 wavevectors, and a listed mode's share of the heat is that of all its equivalent wavevectors together. The modes nearest Γ also stand for the longer waves that the mesh misses, so their shares, and those of the lowest frequencies, depend on the mesh.", "Tunnelling between branches is in the conductivity, and is left out of the shares of the heat and of the medians.", "Wavevectors q are in the reciprocal axes of the conventional cell.", "The remaining notes are on the crystal's structure and ground state.", "The gap in r²SCAN is typically 20 to 30% too narrow, by our tests."], "values": {"conductivity_W_per_m_K": 3.5, "conductivity_by_axis_W_per_m_K": {"a": 3.6, "b": 3.5, "c": 3.6}, "principal_conductivities_W_per_m_K": [3.3, 3.5, 3.7], "isotopically_pure_conductivity_W_per_m_K": 3.5, "conductivity_in_100_nm_grains_W_per_m_K": 2.3, "conductivity_by_axis_within_one_100_nm_grain_W_per_m_K": {"a": 2.3, "b": 2.2, "c": 2.4}, "frequency_below_which_heat_is_carried_in_100_nm_grains_cm-1": {"50%": 52, "90%": 200}, "percent_of_heat_by_the_lowest_three_branches_in_100_nm_grains": 66, "lattice_thermal_diffusivity_mm2_per_s": 1.5, "isochoric_heat_capacity_MJ_per_m3_K": 2.28, "heat_carriers": {"median_free_path_nm": 60, "median_speed_km_per_s": 2.8, "median_lifetime_ps": 19, "percent_of_heat_capacity_that_carries_half_the_heat": 0.31}, "frequency_below_which_heat_is_carried_cm-1": {"50%": 42, "90%": 135}, "percent_of_heat_by_frequency_cm-1": {"0 to 25": 8, "25 to 50": 54, "50 to 75": 21, "75 to 100": 4, "100 to 125": 3, "125 to 150": 2, "150 to 175": 2, "175 to 200": 2, "200 to 225": 1, "over 225": 5}, "percent_of_heat_by_branch": {"1": 21, "2": 35, "3": 24, "4": 2, "5": 1, "6": 0, "7 to 84": 17}, "modes_that_carry_the_most_heat": [{"branch": 3, "at": "q = (0, 1/9, 0)", "equivalent_wavevectors": 2, "frequency_cm-1": 37, "speed_km_per_s": 5.6, "lifetime_ps": 45, "percent_of_heat": 6.0}, {"branch": 2, "at": "q = (1/5, 0, 0)", "equivalent_wavevectors": 2, "frequency_cm-1": 26, "speed_km_per_s": 3.2, "lifetime_ps": 75, "percent_of_heat": 4.3}, {"branch": 2, "at": "q = (0, 0, 1/5)", "equivalent_wavevectors": 2, "frequency_cm-1": 27, "speed_km_per_s": 3.3, "lifetime_ps": 63, "percent_of_heat": 4.1}, {"branch": 3, "at": "q = (1/5, 0, 0)", "equivalent_wavevectors": 2, "frequency_cm-1": 42, "speed_km_per_s": 5.3, "lifetime_ps": 26, "percent_of_heat": 4.0}, {"branch": 2, "at": "q = (1/5, 1/9, 0)", "equivalent_wavevectors": 4, "frequency_cm-1": 31, "speed_km_per_s": 3.0, "lifetime_ps": 46, "percent_of_heat": 3.5}, {"branch": 1, "at": "q = (1/5, 1/9, 0)", "equivalent_wavevectors": 4, "frequency_cm-1": 30, "speed_km_per_s": 2.9, "lifetime_ps": 45, "percent_of_heat": 3.4}, {"branch": 3, "at": "q = (0, 0, 1/5)", "equivalent_wavevectors": 2, "frequency_cm-1": 44, "speed_km_per_s": 4.9, "lifetime_ps": 24, "percent_of_heat": 3.3}, {"branch": 2, "at": "q = (0, 1/9, 0)", "equivalent_wavevectors": 2, "frequency_cm-1": 18, "speed_km_per_s": 2.8, "lifetime_ps": 97, "percent_of_heat": 3.2}], "heat_capacity_weighted_anharmonic_linewidth_percent_of_frequency": 3.3, "cubic_forces_at_classical_thermal_displacements_percent_of_harmonic": 17, "four_phonon_percent_of_heat_carrying_phonons_scattering": 6, "tunnelling_percent_of_conductivity": 15}, "structure": {"cell": {"a": 8.974, "b": 5.966, "c": 8.287, "beta": 104.37}, "sites": [["Ba", "4e", 0.1497, 0.2481, 0.0376], ["Y", "4e", 0.4596, 0.744, 0.5991], ["In", "4e", 0.1747, 0.7389, 0.2951], ["O", "4e", 0.0168, 0.0113, 0.2316], ["O", "4e", 0.1991, 0.6876, 0.0521], ["O", "4e", 0.3438, 0.0274, 0.8952], ["O", "4e", 0.4109, 0.567, 0.8298]], "relaxed_in": "r²SCAN", "starting_structure": "a guess, made by putting other elements into another crystal's structure, and relaxing or resizing it with learned potentials"}, "ground_state": {"method": "r²SCAN", "program": "dft", "energy_above_hull_meV_per_atom": 0, "magnetic_order": "none"}, "notes_on_the_results": {"notes": ["The direction of the lowest principal value lies 37° from the normal to b and c.", "The conductivity would be 6% higher without four-phonon scattering, and unchanged in the relaxation-time approximation.", "Our own correction for the longest sound waves, which phono3py's mesh samples poorly, gives 18% of the conductivity.", "The grains' walls are taken to scatter every phonon. The conductivity in grains includes 0.53 W/(m K) of tunnelling, which was calculated again with the walls' scattering added to the modes' widths. The values by axis within one grain include tunnelling.", "Tunnelling isn't calculated again for the mean values without four-phonon scattering and with one isotope of each element, but is held at 0.53 W/(m K).", "By the fitted force constants, the lowest optical mode at Γ is 66 cm⁻¹, moving the atoms mostly along a, with 78% of its kinetic energy on Ba and 14% on O; and the lowest mode of the waves that double the cell, at q = (1/2, 0, 0), is 42 cm⁻¹, moving the atoms mostly along b, with 49% of its kinetic energy on Ba, 40% on In and 11% on O. A mode can be low because its atoms are heavy, so these shares needn't show which atom is held most loosely.", "A separate calculation of its harmonic spectrum, by frozen waves, found no imaginary mode at its own wavevectors."]}, "run_times": {"this_property": ["Drawing of randomly displaced supercells: 2 s on 4 vCPUs (AMD EPYC).", "r²SCAN single point, 72 runs: from 7 s (112 atoms, 2 k-points) to 60 s (140 atoms, 4 k-points) on 16 vCPUs, summing to 31 min.", "r²SCAN single point, 2 runs (84 atoms, 2 k-points): 37 s each on 4 vCPUs (Intel Xeon).", "r²SCAN DFPT permittivity and Born charges with their ground state (28 atoms, 24 k-points, further k-points of its own for the field's response): 46 s on 16 vCPUs (Intel Xeon).", "phono3py and FourPhonon, phonon Boltzmann transport with three-phonon scattering and randomly sampled four-phonon processes, after a fit of force constants to given forces (28 atoms, 225 three-phonon q-points): 7.0 min on 16 vCPUs (AMD EPYC).", "Together these used 11 vCPU-hours."]}}